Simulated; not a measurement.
{"formula": "CoSb2O3At2", "space_group": "P-1", "property": "magnetic ground state among collinear orders", "method": {"name": "r²SCAN+rVV10", "program": "dft", "known_error": "On insulators without a U in our tests, it told rightly whether a magnet has a net moment or is an antiferromagnet in 124 of 135, missed measured ordered moments by 0.4 μB on average, and gave an order to 9 of 22 that really have none."}, "notes": ["The moments are spins alone, and a site's is that within a sphere whose radius is about 0.4 of its atom's shortest bond.", "A label such as O1 counts that element's sites, in the structure's order.", "The values with spin–orbit coupling rest on a further run, with no atom moved and the spins started along c. All the others leave it out.", "Nearly all the compounds of At from which the hull is built are copies of like elements' compounds, so a missing competing phase is likelier than usual.", "Spin–orbit coupling, left out unless a result names it, is strong in At. In our r²SCAN tests it raised four astatides' formation energies by 0.2 eV per At atom, lowered KAtF₄'s by as much, and narrowed the astatides' gaps by up to 0.9 eV.", "Without a U, the gap in r²SCAN+rVV10 of a compound with moments on an open d shell can be several times too narrow.", "With spin–orbit coupling a gap in r²SCAN+rVV10 is usually too narrow, so it needn't be nearer the real one than the gap without."], "caution": "Some of these results are doubtful; see the notes after them.", "structure": {"cell": {"a": 5.123, "b": 8.522, "c": 9.023, "alpha": 79.4, "beta": 84.38, "gamma": 89.46}, "sites": [["Co", "2i", 0.0542, 0.2536, 0.4945], ["Sb", "2i", 0.4039, 0.9266, 0.6752], ["Sb", "2i", 0.4083, 0.5057, 0.6761], ["O", "2i", 0.2751, 0.7308, 0.6011], ["O", "2i", 0.2805, 0.4401, 0.4819], ["O", "2i", 0.2821, 0.0702, 0.4812], ["At", "2i", 0.1615, 0.81, 0.2088], ["At", "2i", 0.238, 0.3237, 0.1234]], "relaxed_in": "r²SCAN+rVV10", "starting_structure": "a guess, made by putting other elements into another crystal's structure, with its cell estimated from like compounds, by learned potentials and a fit to DFT's volumes"}, "values": {"magnetic_order": "antiferromagnetic", "kind_of_order_is_decided_in_this_method": true, "net_moment_μB_per_formula_unit": 0.0, "site_moments_μB": {"Co": [2.41, -2.41], "O1": [0.04, -0.04], "O2": [0.05, -0.05], "O3": [0.05, -0.05], "At1": [0.04, -0.04]}, "with_spin_orbit": {"sizes_of_spin_moments_μB": {"Co": 2.39}}, "without_it_on_the_same_k_points": {"sizes_of_spin_moments_μB": {"Co": 2.41}}, "list_of_orders": [{"order": "the ground state's order (spins opposed in none of the Co–Co pairs at 4.24 Å, none at 4.35 Å, all at 5.12 Å and none at 9.03 Å)", "energy_meV_per_magnetic_atom": -5.8}, {"order": "spins opposed in all of the Co–Co pairs at 4.24 Å, all at 4.35 Å, none at 5.12 Å and all at 9.03 Å", "energy_meV_per_magnetic_atom": -5.5}, {"order": "spins opposed in all of the Co–Co pairs at 4.24 Å, all at 4.35 Å, none at 5.12 Å and none at 9.03 Å", "energy_meV_per_magnetic_atom": -5.0}, {"order": "spins opposed in none of the Co–Co pairs at 4.24 Å, none at 4.35 Å, all at 5.12 Å and all at 9.03 Å", "energy_meV_per_magnetic_atom": -4.8}, {"order": "parallel spins", "energy_meV_per_magnetic_atom": 0}]}, "ground_state": {"method": "r²SCAN+rVV10", "program": "dft", "energy_above_hull_meV_per_atom": 22}, "notes_on_the_results": {"notes": ["By their coarse meshes of k-points, the list's energies can be several meV off.", "Spins are parallel out to 4.34 Å, and opposed in all of the Co–Co pairs at 5.12 Å and in all at 6.25 Å. The spins form alternating (100) layers, 5.1 Å apart.", "This is the lowest state found from 17 collinear starts. The list's distances and energies, per Co, are from rougher runs with fewer k-points, on the structure relaxed from parallel spins. With the two compared states relaxed and with the full k-points, this state lies 5.8 meV per Co below parallel spins. The list leaves out further states, from −4.1 up.", "The ground state's band edges weren't searched for again with spin–orbit coupling, so its gap with that may be too wide."]}}